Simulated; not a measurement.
{"formula": "Ti3Ta2Ge3", "space_group": "P6_3/mcm", "property": "plasma frequency and Fermi velocity", "method": {"name": "r²SCAN", "program": "The DFT code and BoltzTraP2 26.3.1", "known_error": "In our tests on 28 metals, its plasma frequencies missed the measured ones by 13% in the median and were mostly too high, most of all in the magnets Fe and FeSn, at 1.7 and 2.6 times the measured."}, "notes": ["BoltzTraP2 interpolated the bands from 7875 irreducible k-points. The sums over the Fermi surface are at 300 K, without spin–orbit coupling. The plasma frequency is Drude's, unscreened. All electrons are taken to have one mean free path λ, which isn't calculated. Correlations that make electrons heavier are left out."], "values": {"plasma_frequency_eV": 2.49, "rms_fermi_velocity_1e5_m_per_s": 2.44, "resistivity_times_mean_free_path_1e-16_ohm_m2": 22.3, "lowest_plasma_frequency_eV": 1.82, "highest_plasma_frequency_eV": 3.47, "resistivity_times_mean_free_path_along_best_axis_1e-16_ohm_m2": 14.6, "resistivity_times_mean_free_path_along_worst_axis_1e-16_ohm_m2": 30.4}, "structure": {"cell": {"a": 7.62, "c": 5.305}, "sites": [["Ti", "6g", 0.2608, 0, 0.25], ["Ta", "4d", "1/3", "2/3", 0], ["Ge", "6g", 0.6192, 0, 0.25]], "relaxed_in": "r²SCAN", "starting_structure": "a guess, made by putting other elements into a structure that a learned potential had relaxed, and scaling its cell"}, "ground_state": {"method": "r²SCAN", "program": "dft", "energy_above_hull_meV_per_atom": 33, "magnetic_order": "none"}, "notes_on_the_results": {"notes": ["The plasma frequency is 1.82 eV in the ab plane and 3.47 along c, with a root mean square of 2.49. On their own k-mesh, these sums have 0.67 states per eV and atom at the Fermi level.", "The resistivity times λ is 30.4 × 10⁻¹⁶ Ω m² in the ab plane and 14.6 along c, with a harmonic mean of 22.3."]}, "run_times": {"this_property": ["r²SCAN single point with band energies, 20 runs (16 atoms, 200 k-points): from 9 s (bands at 35 k-points) to 78 s (bands at 1,313 k-points) on 16 vCPUs (AMD EPYC), summing to 14 min.", "BoltzTraP2, band interpolation and Boltzmann transport, 6 runs (16 atoms): from 3 s (8 bands, 35 irreducible k-points) to 1.7 min (9 bands, 2,850 irreducible k-points) on 4 vCPUs (AMD EPYC), summing to 2.2 min.", "BoltzTraP2, band interpolation and Boltzmann transport (16 atoms, 9 bands, 7,875 irreducible k-points): 6.8 min on 32 vCPUs (AMD EPYC).", "Together these used 7.6 vCPU-hours."]}}